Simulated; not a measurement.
{"series": "Adsorption of compounds of Al on GaN(0001), with OH on three in four of the top Ga atoms and H₂O on the rest, beyond DFT", "what_changes": "the ligands", "about": "These values are gathered from the members' own records, and the series may have further members that aren't given here. A pair of members is compared in the methods that have both. The methods disagree on it if two put it in opposite orders, each by more than any stated margin, and it's otherwise too close to tell if one is within that margin. Signs are counted likewise. A percentage is null where the mean size is within the margin. Agreement between methods doesn't show that they're right.", "quantities": [{"quantity": "adsorption energy, in eV", "methods_and_checks": ["Plane-wave PAW DFT, with one adsorbate in a periodic slab's cell. A learned potential proposed the poses, r²SCAN+rVV10 relaxed the best, and the other functionals took its lowest structure, which they relaxed again on metals and left as it was elsewhere, so another form may be lower in them. Each value is for the lowest structure found in which the adsorbate stays whole, counted from the clean slab and the free adsorbate, and is negative for binding. A member that reacted in every start, or in effect in its lowest structure, is missing. Reactions weren't searched for and no barrier was calculated, so a member with no remark on a lower product may be only metastable too. Members can also differ in their cell, as each one's coverage shows, and unlike surfaces in their slab's thickness and in how fully they're ended. The methods beyond DFT are single points on r²SCAN+rVV10's structures. The RPA takes the whole slab and PBEsol's orbitals, and rSE adds renormalised single excitations. A CCSD(T)-corrected value is RPA+rSE's on the slab, or failing that r²SCAN+rVV10's, plus CCSD(T)'s difference from it on a capped cluster."], "members": [{"member": "AlCl3", "note": "1.0 per nm²; Al bonded to the surface's O at 1.93 Å, hydrogen-bonded, with 1 O–H bond of the slab opened; counted from a metastable form of the clean slab; counted from the monomer, though its vapour can be largely dimers; in r²SCAN+rVV10 its class is unchecked against measurements; in RPA+rSE its class is unchecked against measurements", "RPA+rSE": -2.7, "RPA": -2.56, "r²SCAN+rVV10": -2.95, "rev-vdW-DF2": -2.54, "RPBE-D3": -2.22, "HSE06-D3": -3.05, "ωB97M-V": -2.93}, {"member": "AlMe2Cl", "note": "1.0 per nm²; Al bonded to the surface's O at 1.87 Å, hydrogen-bonded; counted from a metastable form of the clean slab; counted from the monomer, though its vapour can be largely dimers; in r²SCAN+rVV10 its class is unchecked against measurements; in RPA+rSE its class is unchecked against measurements", "RPA+rSE": -1.6, "RPA": -1.43, "r²SCAN+rVV10": -1.75, "rev-vdW-DF2": -1.49, "RPBE-D3": -1.34, "HSE06-D3": -1.8, "ωB97M-V": -1.67}, {"member": "AlMe3", "note": "1.0 per nm²; Al bonded to the surface's O at 1.91 Å; counted from a metastable form of the clean slab; counted from the monomer, though its vapour can be largely dimers; the search also met a lower product of a reaction, at -1.40 eV in r²SCAN+rVV10; that product may have a partly filled band, so its energy may depend more than usual on the coverage; in r²SCAN+rVV10 its class is unchecked against measurements; its own record has a doubt; in RPA+rSE its class is unchecked against measurements", "RPA+rSE": -1.19, "RPA": -1.04, "r²SCAN+rVV10": -1.35, "rev-vdW-DF2": -1.08, "RPBE-D3": -0.96, "HSE06-D3": -1.37, "ωB97M-V": -1.27}], "agreement": {"margin": 0.05, "all methods": {"on_each_member's_sign": {"agree": 3, "disagree": 0}, "on_each_pair's_order": {"agree": 3, "disagree": 0}}, "RPA against RPA+rSE": {"on_each_member's_sign": {"agree": 3, "disagree": 0}, "on_each_pair's_order": {"agree": 3, "disagree": 0}, "mean_difference": 0.153, "mean_absolute_difference_as_percent_of_the_mean_size": 8.4, "mean_absolute_difference_in_changes_between_members_as_percent_of_their_mean_size": 2.0}, "r²SCAN+rVV10 against RPA+rSE": {"on_each_member's_sign": {"agree": 3, "disagree": 0}, "on_each_pair's_order": {"agree": 3, "disagree": 0}, "mean_difference": -0.187, "mean_absolute_difference_as_percent_of_the_mean_size": 10.2, "mean_absolute_difference_in_changes_between_members_as_percent_of_their_mean_size": 6.6}, "rev-vdW-DF2 against RPA+rSE": {"on_each_member's_sign": {"agree": 3, "disagree": 0}, "on_each_pair's_order": {"agree": 3, "disagree": 0}, "mean_difference": 0.127, "mean_absolute_difference_as_percent_of_the_mean_size": 6.9, "mean_absolute_difference_in_changes_between_members_as_percent_of_their_mean_size": 3.3}, "RPBE-D3 against RPA+rSE": {"on_each_member's_sign": {"agree": 3, "disagree": 0}, "on_each_pair's_order": {"agree": 3, "disagree": 0}, "mean_difference": 0.323, "mean_absolute_difference_as_percent_of_the_mean_size": 17.7, "mean_absolute_difference_in_changes_between_members_as_percent_of_their_mean_size": 16.6}, "HSE06-D3 against RPA+rSE": {"on_each_member's_sign": {"agree": 3, "disagree": 0}, "on_each_pair's_order": {"agree": 3, "disagree": 0}, "mean_difference": -0.243, "mean_absolute_difference_as_percent_of_the_mean_size": 13.3, "mean_absolute_difference_in_changes_between_members_as_percent_of_their_mean_size": 11.3}, "ωB97M-V against RPA+rSE": {"on_each_member's_sign": {"agree": 3, "disagree": 0}, "on_each_pair's_order": {"agree": 3, "disagree": 0}, "mean_difference": -0.127, "mean_absolute_difference_as_percent_of_the_mean_size": 6.9, "mean_absolute_difference_in_changes_between_members_as_percent_of_their_mean_size": 10.6}}}]}